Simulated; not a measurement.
{"formula": "V3Ir5", "space_group": "Amm2", "property": "Bader charges", "method": {"name": "r²SCAN, with Bader's analysis of the density", "program": "our DFT code", "known_error": "In our tests on over 100 crystals, our DFT code's and VASP's mean charges of an element differed by 0.01 e in the median, and by about 0.3 e at most, in perchlorates, where our DFT code's match a calculation with all the electrons."}, "notes": ["Sites are numbered by element in the order of the structure's list, and are given only where an element's atoms differ by 0.05 e or more.", "A Bader charge is not an oxidation state: in a salt it's usually smaller, and in an alloy it also counts how the atoms share the space.", "Our own script averages the atoms' charges, and gives any maximum of the density on a bond between two like atoms of a non-metal or metalloid to those atoms.", "Electrons between the atoms, as in an electride, count as an atom's unless the density has a maximum there.", "The values leave out spin–orbit coupling.", "The remaining notes are on the crystal's structure and ground state.", "r²SCAN can give a metal moments that are too large, or that the real one lacks, and can choose the wrong order."], "values": {"mean_charges_e": {"V": 1.25, "Ir": -0.75}, "charges_of_unlike_sites_e": {"V1": 1.28, "V2": 1.18, "V3": 1.29, "Ir1": -0.44, "Ir2": -0.8, "Ir3": -0.86}, "mean_basin_volumes_Å3": {"V": 8.9, "Ir": 16.7}}, "structure": {"cell": {"a": 4.335, "b": 5.442, "c": 9.339}, "sites": [["V", "2a", 0, 0, 0], ["V", "2a", 0, 0, 0.4946], ["V", "2b", 0.5, 0, 0.6704], ["Ir", "2b", 0.5, 0, 0.1648], ["Ir", "4d", 0, 0.2506, 0.7417], ["Ir", "4e", 0.5, 0.2511, 0.4186]], "relaxed_in": "r²SCAN", "starting_structure": "a guess, made by putting other elements into another crystal's structure, and relaxing or resizing it with learned potentials"}, "ground_state": {"method": "r²SCAN", "program": "our DFT code", "energy_above_hull_meV_per_atom": 27, "magnetic_order": "antiferromagnetic"}, "run_times": {"this_property": ["Our DFT code, r²SCAN single point with Bader charges (16 atoms, 480 k-points, spin-polarised): 1.8 min on 16 vCPUs (AMD EPYC)."]}}